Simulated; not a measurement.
{"material": "Fd-3m C(100) on R-3m Tl₂O(0001)", "family": "junctions of semiconductors and insulators", "design": {"substrate": "Tl2O", "film": "C", "fit": 1}, "method": "One abrupt interface between two stoichiometric slabs in vacuum, at 0 K, with the film strained to the substrate. Indices are on the axes of each space group's standard setting. Each crystal was relaxed beforehand in r²SCAN+rVV10 in VASP. The learned potential PET-MAD ranked its faces and endings, and with D3 chose the arrangement, and but for magnetic metals and some other magnets set the film's thinning and inner displacements and each slab's far face, which DFT holds as they are. r²SCAN+rVV10 in our DFT code (PAW, 480 eV, dipole correction) relaxed up to 6 Å on each side of the interface, and the same atoms of each slab alone, for up to three pairs of endings. The values are those of the pair with the highest work of separation less the cost of its two cuts, which is the potential's less what the bare slabs gain in DFT. A bare slab of diamond, Si, Ge or SiC is then run again, as a single point, from parallel and opposed spins on its atoms that lack a fourth neighbour. If that lowers it by over 0.02 J/m², the joined cell is run from the same start. The bare slab is also started with 2 µB on any atom that has only two neighbours, and relaxed from that. A cell that spin lowers by over 0.005 J/m², and leaves with a force of over 0.3 eV/Å, is relaxed again with it, and each cell's lowest state counts. That is done for the first pair of endings, and for any other that trails it by less than the first's bare slabs gain plus 0.15 J/m², and their ranking then counts each joined cell's gain too. Band edges are those of the unstrained bulk crystals in HSE06, plus any spin–orbit shift, lined up by the atoms' potentials in each slab's middle, and followed to the interface along any field there. The spin–orbit shifts of Tl₂O are HSE06's own, on that build. They're how far the whole zone's edges move, against the mean potential, when the coupling is turned on.", "check_against_measurements": {"summary": "The valence offsets were compared with published measurements on 103 pairs, whatever face was measured, and the conduction offsets on 40, many of them derived from measured gaps. They were 0.91 and 0.93 eV off (root mean square). Half of the valence offsets were within 0.38 eV, but 19 missed by over 1 eV, and the worst by 3.9 eV. Sorted afterwards, those with a face that is said to be made neutral by a partly filled plane, or with a warning of a field, did no better than predicting no change, and those with a gap of over 6 eV were about 1.2 eV off. The work and the dipole are unchecked. About a fifth of the library was added after this comparison: most of its magnets, ordered alloys and semimetals, every crystal of over 24 atoms, and those with Pr, Nd or a noble gas.", "properties": {"valence offset": {"bar": "missed, with a mean error in a change of 0.92 eV, against a bar of 0.35 and 1.76 for predicting no change", "least_change_taken_as_resolved": "0.95 eV"}, "conduction offset": {"bar": "missed, with a mean error in a change of 0.70 eV, against a bar of 0.35 and 1.42 for predicting no change", "least_change_taken_as_resolved": "0.95 eV"}}}, "known_limit": "Our DFT code often warns that a k-mesh, which is shifted off Γ, lacks the crystal's symmetry. For 107 bulk crystals with that warning, the HSE06 gaps were within 0.1 eV of VASP's. Its effect on the slabs is untested.", "warnings": ["Nothing tests how far the two crystals would react in time, or whether this interface could be grown. Other faces, endings or oxygen contents can give very different values."], "caution": "Some of these results are doubtful; see the notes after them.", "substrate": {"formula": "Tl2O", "space_group": "R-3m", "lattice_lengths_A": [3.512, 3.512, 38.201], "face": "(0001)", "cells_in_the_ending": 1, "outer_planes_before_relaxing": "Tl, O at 1.5 Å", "on_the_relaxed_bare_face": "each element's outermost atom lies at a depth of 0.0 Å for Tl and 1.5 Å for O", "hse06_gap_eV": 0.91, "r2scan_rvv10_gap_without_spin_orbit_coupling_eV": 0.79, "spin_orbit_coupling_included": true, "bare_ionisation_energy_eV": 5.1, "bare_electron_affinity_eV": 4.19}, "film": {"formula": "C", "space_group": "Fd-3m", "lattice_lengths_A": [3.559, 3.559, 3.559], "face": "(100)", "cells_in_the_ending": 1, "outer_planes_before_relaxing": "C, C at 0.9 Å, C at 1.8 Å, C at 2.7 Å", "note": "The lattice lengths are the unstrained crystal's, and the bare levels the strained film's.", "hse06_gap_eV": 5.3, "r2scan_rvv10_gap_without_spin_orbit_coupling_eV": 4.34, "spin_orbit_coupling_included": false, "bare_ionisation_energy_eV": 6.5, "bare_electron_affinity_eV": 1.19}, "fit": "5 cells of C(100) on 3 of Tl₂O(0001), with [001] along [1-210], in 32.1 Å² and 126 atoms; the film is strained by +2.6% and −1.3% in the plane and +0.0% along its normal", "values": {"valence_offset_eV": -0.11, "conduction_offset_eV": 4.28, "work_of_separation_J_per_m2": null, "shortest_distance_across_A": 2.27, "interface_dipole_eV": 1.29, "alignment": "between types I and II, as the two valence edges are nearly level"}, "standard_errors": {"work_of_separation_J_per_m2": null, "valence_offset_eV": 0.03, "conduction_offset_eV": 0.03, "interface_dipole_eV": 0.02, "shortest_distance_across_A": 0.02}, "definitions": {"valence_offset_eV": "The film's valence edge less the substrate's.", "conduction_offset_eV": "The film's conduction edge less the substrate's.", "work_of_separation_J_per_m2": "The energy to part the interface into two relaxed slabs, with the film still strained.", "shortest_distance_across_A": "The shortest distance between an atom of the substrate and one of the film.", "interface_dipole_eV": "How far joining raises the film's levels against the substrate's, from where a common vacuum level puts them.", "standard_errors": "Rough allowances for tied endings, a field in a slab, charge in r²SCAN's bands or a semimetal's gap on the k-mesh. They aren't statistical, and leave out the method's own error."}, "search": ["Tl₂O ends, before relaxing and in one cell of its face, in Tl, O at 1.5 Å", "C ends, before relaxing and in one cell of its face, in C, C at 0.9 Å, C at 1.8 Å, C at 2.7 Å", "the far face of C, away from the interface, is capped with hydrogen, which the count of atoms includes"], "other_endings": null, "bonding": "shortest distance across 2.27 Å (C–Tl, the film's atom first); contacts within 1.17 times their covalent radii and 0.7 Å of both atoms' shortest: C–Tl 9.4 per nm² at 2.27–2.39 Å", "structure": {"cell_A": [[3.512, 0.0, 0.0], [-1.756, 9.126, 0.0], [0.0, 0.0, 51.84]], "symbols": "Tl O Tl Tl O Tl Tl O Tl Tl O Tl Tl O Tl Tl O Tl Tl O Tl Tl O Tl Tl O Tl Tl O Tl Tl O Tl Tl O Tl C C C C C C C C C C C C C C C C H H C C C C C C C C C C C C C C C C H H C C C C C C C C C C C C C C C C H H C C C C C C C C C C C C C C C C H H C C C C C C C C C C C C C C C C H H", "substrate_atoms": 36, "positions_from_the_learned_potential_A": [[1.76, 1.01, 6.78], [1.75, 3.04, 8.29], [-0.0, 2.03, 9.8], [1.76, 3.04, 13.15], [0.0, 2.03, 14.66], [1.76, 1.01, 16.17], [0.0, 0.0, 19.52], [-0.0, 2.03, 21.03], [1.76, 1.01, 22.54], [-0.13, 2.11, 25.87], [2.06, 0.65, 27.4], [1.26, 3.14, 28.81], [-0.0, 4.05, 6.78], [-0.01, 6.08, 8.29], [1.76, 5.07, 9.8], [-0.0, 6.08, 13.15], [1.76, 5.07, 14.66], [-0.0, 4.06, 16.17], [1.76, 3.04, 19.52], [1.76, 5.07, 21.03], [0.0, 4.06, 22.54], [1.64, 5.16, 25.82], [-0.19, 4.49, 27.38], [-0.33, 6.04, 28.99], [1.76, 7.09, 6.78], [1.75, 9.12, 8.29], [-0.0, 8.11, 9.8], [1.76, 9.13, 13.15], [0.0, 8.11, 14.66], [1.76, 7.1, 16.17], [0.0, 6.08, 19.52], [-0.0, 8.11, 21.03], [1.76, 7.1, 22.54], [0.08, 8.01, 25.78], [1.93, 7.17, 27.45], [-1.5, 9.09, 28.7], [1.23, 7.76, 44.05], [0.25, 8.56, 43.22], [2.88, 0.36, 42.32], [-1.51, 8.57, 41.43], [1.13, 7.66, 40.55], [0.25, 8.57, 39.66], [2.88, 0.36, 38.77], [-1.51, 8.57, 37.88], [1.13, 7.66, 36.99], [0.25, 8.57, 36.1], [2.88, 0.36, 35.21], [-1.51, 8.56, 34.33], [1.14, 7.66, 33.42], [0.21, 8.62, 32.56], [2.89, 0.36, 31.65], [1.71, 8.28, 30.85], [0.9, 7.5, 45.06], [-1.52, 8.41, 44.32], [2.99, 2.28, 44.05], [2.0, 3.09, 43.22], [-0.63, 4.01, 42.32], [0.25, 3.09, 41.43], [2.88, 2.18, 40.55], [2.0, 3.09, 39.66], [-0.63, 4.01, 38.77], [0.25, 3.09, 37.88], [2.88, 2.18, 36.99], [2.0, 3.09, 36.1], [-0.63, 4.01, 35.21], [0.23, 3.1, 34.32], [2.87, 2.18, 33.44], [1.92, 3.13, 32.58], [-0.72, 3.98, 31.57], [-0.15, 2.66, 30.96], [2.66, 2.03, 45.06], [0.23, 2.94, 44.32], [1.23, 0.46, 44.05], [0.25, 1.26, 43.22], [1.12, 2.18, 42.32], [2.0, 1.27, 41.43], [1.13, 0.36, 40.55], [0.25, 1.27, 39.66], [1.13, 2.18, 38.77], [2.0, 1.27, 37.88], [1.13, 0.36, 36.99], [0.25, 1.27, 36.1], [1.13, 2.18, 35.21], [2.01, 1.27, 34.34], [1.13, 0.35, 33.48], [0.31, 1.2, 32.58], [1.1, 2.16, 31.68], [2.35, 1.63, 30.96], [0.9, 0.2, 45.06], [1.99, 1.11, 44.32], [-0.53, 5.93, 44.05], [2.0, 6.74, 43.22], [-0.63, 7.66, 42.32], [0.25, 6.74, 41.43], [-0.63, 5.83, 40.55], [2.0, 6.74, 39.66], [-0.63, 7.66, 38.77], [0.25, 6.74, 37.88], [-0.63, 5.83, 36.99], [2.0, 6.74, 36.1], [-0.63, 7.66, 35.21], [0.26, 6.74, 34.31], [-0.61, 5.82, 33.42], [2.07, 6.72, 32.54], [-0.6, 7.68, 31.63], [0.6, 7.11, 30.83], [-0.86, 5.68, 45.06], [0.23, 6.59, 44.32], [1.23, 4.11, 44.05], [0.25, 4.91, 43.22], [1.12, 5.83, 42.32], [2.0, 4.92, 41.43], [1.13, 4.01, 40.55], [0.25, 4.92, 39.66], [1.13, 5.83, 38.77], [2.0, 4.92, 37.88], [1.13, 4.01, 36.99], [0.25, 4.92, 36.1], [1.13, 5.83, 35.21], [2.0, 4.92, 34.32], [1.1, 4.03, 33.43], [0.25, 4.92, 32.49], [1.21, 5.86, 31.56], [1.98, 4.89, 30.71], [0.9, 3.85, 45.06], [1.99, 4.76, 44.32]], "relaxed_positions_A": [[1.76, 1.01, 6.78], [1.75, 3.04, 8.29], [0.0, 2.03, 9.8], [1.76, 3.04, 13.15], [0.0, 2.03, 14.66], [1.76, 1.01, 16.17], [0.0, 0.0, 19.52], [0.0, 2.03, 21.03], [1.76, 1.01, 22.54], [-0.38, 2.23, 25.81], [2.08, 0.67, 27.53], [1.27, 3.09, 28.73], [-0.0, 4.05, 6.78], [-0.01, 6.08, 8.29], [1.76, 5.07, 9.8], [0.0, 6.08, 13.15], [1.76, 5.07, 14.66], [0.0, 4.06, 16.17], [1.76, 3.04, 19.52], [1.76, 5.07, 21.03], [0.0, 4.06, 22.54], [1.51, 5.23, 25.85], [-0.31, 4.47, 27.39], [-0.29, 6.03, 29.0], [1.76, 7.09, 6.78], [1.75, 9.12, 8.29], [0.0, 8.11, 9.8], [1.76, 9.13, 13.15], [0.0, 8.11, 14.66], [1.76, 7.1, 16.17], [0.0, 6.08, 19.52], [0.0, 8.11, 21.03], [1.76, 7.1, 22.54], [0.01, 8.1, 25.83], [1.91, 7.13, 27.48], [-1.47, 9.09, 28.76], [1.27, 7.75, 44.08], [0.29, 8.56, 43.24], [2.92, 0.35, 42.34], [-1.47, 8.56, 41.46], [1.17, 7.65, 40.57], [0.29, 8.56, 39.69], [2.92, 0.35, 38.8], [-1.47, 8.56, 37.91], [1.17, 7.65, 37.02], [0.29, 8.56, 36.13], [2.92, 0.35, 35.24], [-1.47, 8.56, 34.36], [1.18, 7.66, 33.44], [0.25, 8.62, 32.57], [2.93, 0.35, 31.66], [1.76, 8.27, 30.86], [0.94, 7.5, 45.08], [-1.48, 8.41, 44.35], [3.03, 2.28, 44.08], [2.04, 3.08, 43.24], [-0.59, 4.0, 42.34], [0.29, 3.09, 41.46], [2.92, 2.18, 40.57], [2.04, 3.09, 39.69], [-0.59, 4.0, 38.8], [0.29, 3.09, 37.91], [2.92, 2.18, 37.02], [2.04, 3.09, 36.13], [-0.59, 4.0, 35.24], [0.28, 3.09, 34.35], [2.92, 2.17, 33.46], [1.97, 3.12, 32.59], [-0.66, 3.97, 31.61], [-0.09, 2.67, 30.96], [2.7, 2.02, 45.08], [0.27, 2.93, 44.35], [1.27, 0.45, 44.08], [0.29, 1.26, 43.24], [1.17, 2.18, 42.34], [2.04, 1.26, 41.46], [1.17, 0.35, 40.57], [0.29, 1.26, 39.69], [1.17, 2.18, 38.8], [2.04, 1.26, 37.91], [1.17, 0.35, 37.02], [0.29, 1.26, 36.13], [1.17, 2.18, 35.24], [2.05, 1.27, 34.36], [1.17, 0.34, 33.5], [0.34, 1.19, 32.6], [1.15, 2.15, 31.68], [2.4, 1.63, 30.96], [0.94, 0.2, 45.08], [2.03, 1.11, 44.35], [-0.49, 5.93, 44.08], [2.04, 6.73, 43.24], [-0.59, 7.65, 42.34], [0.29, 6.74, 41.46], [-0.59, 5.83, 40.57], [2.04, 6.74, 39.69], [-0.59, 7.65, 38.8], [0.29, 6.74, 37.91], [-0.59, 5.83, 37.02], [2.04, 6.74, 36.13], [-0.59, 7.65, 35.24], [0.3, 6.74, 34.34], [-0.57, 5.81, 33.44], [2.1, 6.72, 32.57], [-0.57, 7.67, 31.65], [0.61, 7.08, 30.85], [-0.82, 5.67, 45.08], [0.27, 6.58, 44.35], [1.27, 4.1, 44.08], [0.29, 4.91, 43.24], [1.17, 5.83, 42.34], [2.04, 4.91, 41.46], [1.17, 4.0, 40.57], [0.29, 4.91, 39.69], [1.17, 5.83, 38.8], [2.04, 4.91, 37.91], [1.17, 4.0, 37.02], [0.29, 4.91, 36.13], [1.17, 5.83, 35.24], [2.04, 4.92, 34.34], [1.14, 4.02, 33.45], [0.29, 4.92, 32.51], [1.23, 5.86, 31.61], [2.05, 4.91, 30.76], [0.94, 3.85, 45.08], [2.03, 4.76, 44.35]], "largest_force_eV_per_A": 0.158}, "spins_of_the_dangling_bonds": ["from a start with 2 µB on any atom with only two neighbours, and in our DFT code's spheres, the 5 atoms with dangling bonds on C's joining face keep 0.07 to 0.63 µB, of both signs, when it's bare, and 0.01 to 0.28 µB, of both signs, in the joined cell, which started with parallel spins", "spin on the dangling bonds of its joining face lowers C's bare slab by 0.15 J/m², once it's relaxed again", "starting the dangling bonds with spin lowers the joined cell by 0.06 J/m², once it's relaxed again"], "notes_on_the_results": {"warnings": ["Alone, the slab of C has states deep in its gap, as a face that isn't fully reconstructed does. Its bare levels, the dipole and the work may therefore be far from a real surface's, and so may the line-up where the crystals hardly bond.", "The joined cell has next to no gap in r²SCAN, so the offsets depend on how the states there are filled.", "The dangling bonds' spins were started only in the collinear ways that the method names, on structures that were found without them. r²SCAN often favours magnetism too much, and the real face may have none.", "The bare face of C has an atom with only two neighbours. Such an atom's two spins can lie parallel or paired at nearly the same energy, with quite different levels.", "The comparison with measurements had no search of the whole zone, and took every spin–orbit shift from r²SCAN, so it doesn't test how the edges of Tl₂O are found here.", "Another pair of endings ties with the first, in this ranking, in that before the spins were tried, or in the potential's alone, so its values could have come first."], "why_null": "Values of work_of_separation_J_per_m2 and other_endings that aren't known to be sound are left out."}, "run_times": ["structure search with the learned potential PET-MAD and D3 (126 atoms): 800 s on 16 vCPUs (AMD EPYC).", "r²SCAN+rVV10 potentials and edges of a bulk crystal in our DFT code, 2 runs (2 to 6 atoms): 7 to 14 s each on 16 vCPUs (AMD EPYC, Intel Xeon).", "HSE06 band edges of a bulk crystal in our DFT code, 2 runs (2 to 6 atoms): 4 to 8 s each on 16 vCPUs (AMD EPYC).", "r²SCAN+rVV10 relaxation of a slab in our DFT code, 7 runs (36 to 126 atoms): 33 to 667 s each on 16 vCPUs (Intel Xeon).", "r²SCAN+rVV10 single point of a slab in our DFT code, 5 runs (36 to 126 atoms): 18 to 54 s each on 16 vCPUs (Intel Xeon).", "r²SCAN+rVV10 single point of a slab, from further starts of its spins, in our DFT code, 9 runs (90 to 126 atoms): 65 to 304 s each on 16 vCPUs (AMD EPYC, Intel Xeon).", "r²SCAN+rVV10 relaxation of a slab, from further starts of its spins, in our DFT code, 8 runs (90 to 126 atoms): 228 to 2,227 s each on 16 vCPUs (AMD EPYC, Intel Xeon).", "HSE06 band edges of Tl₂O, at listed points and over the zone, in our DFT code (6 atoms): 30 s on 16 vCPUs (AMD EPYC).", "HSE06 band edges of Tl₂O over the zone, without and with spin–orbit coupling, each started from r²SCAN, in our DFT code (6 atoms): 415 s on 16 vCPUs (Intel Xeon).", "HSE06 band edges of C, at listed points and over the zone, in our DFT code (2 atoms): 6 s on 16 vCPUs (AMD EPYC)."]}